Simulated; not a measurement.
{"series": "Adsorption of single atoms on fluorinated monoclinic HfO₂(-111), with 18.3 F per nm²", "what_changes": "the element", "about": "These values are gathered from the members' own records, and the series may have further members that aren't given here. A pair of members is compared in the methods that have both. The methods disagree on it if two put it in opposite orders, each by more than any stated margin, and it's otherwise too close to tell if one is within that margin. Signs are counted likewise. A percentage is null where the mean size is within the margin. Agreement between methods doesn't show that they're right.", "quantities": [{"quantity": "adsorption energy, in eV", "methods_and_checks": ["Plane-wave PAW DFT, with one adsorbate in a periodic slab's cell. A learned potential proposed the poses, r²SCAN+rVV10 relaxed the best, and the other functionals took its lowest structure, which they relaxed again on metals and left as it was elsewhere, so another form may be lower in them. Each value is for the lowest structure found in which the adsorbate stays whole, counted from the clean slab and the free adsorbate, and is negative for binding. A member that reacted in every start, or in effect in its lowest structure, is missing. Reactions weren't searched for and no barrier was calculated, so a member with no remark on a lower product may be only metastable too. Members can also differ in their cell, as each one's coverage shows, and unlike surfaces in their slab's thickness and in how fully they're ended."], "members": [{"member": "H", "note": "0.8 per nm²; H bonded to the surface's F at 1.02 Å, with 1 Hf–F bond of the slab opened; counted from a metastable form of the clean slab; its class is unchecked against measurements", "r²SCAN+rVV10": -0.66, "rev-vdW-DF2": -0.84, "RPBE-D3": -0.7, "HSE06-D3": -0.68, "ωB97M-V": -0.43}, {"member": "N", "note": "0.8 per nm²; N bonded to the surface's Hf at 2.16 Å, with 4 Hf–O and 1 Hf–F bonds of the slab opened, reaching below the outermost atoms; counted from a metastable form of the clean slab; its class is unchecked against measurements", "r²SCAN+rVV10": -0.61, "rev-vdW-DF2": -1.11, "RPBE-D3": -1.19, "HSE06-D3": -0.73, "ωB97M-V": -0.44}, {"member": "O", "note": "0.8 per nm²; O bonded to the surface's Hf at 2.23 Å, with 2 Hf–O and 2 Hf–F bonds of the slab opened, reaching below the outermost atoms; counted from a metastable form of the clean slab; its class is unchecked against measurements", "r²SCAN+rVV10": -1.65, "rev-vdW-DF2": -2.04, "RPBE-D3": -1.68, "HSE06-D3": -1.39, "ωB97M-V": -1.55}, {"member": "F", "note": "0.8 per nm²; F bonded to the surface's Hf at 2.06 Å, with 4 Hf–O and 2 Hf–F bonds of the slab opened, reaching below the outermost atoms; counted from a metastable form of the clean slab; its class is unchecked against measurements", "r²SCAN+rVV10": -2.05, "rev-vdW-DF2": -2.39, "RPBE-D3": -2.37, "HSE06-D3": -1.74, "ωB97M-V": -1.54}, {"member": "S", "note": "0.8 per nm²; S bonded to the surface's Hf at 2.59 Å, with 4 Hf–O and 1 Hf–F bonds of the slab opened; counted from a metastable form of the clean slab; its class is unchecked against measurements", "r²SCAN+rVV10": -1.1, "rev-vdW-DF2": -1.45, "RPBE-D3": -1.62, "HSE06-D3": -1.33, "ωB97M-V": -1.02}, {"member": "Cl", "note": "0.8 per nm²; Cl bonded to the surface's Hf at 2.87 Å, with 1 Hf–F bond of the slab opened; counted from a metastable form of the clean slab; its class is unchecked against measurements", "r²SCAN+rVV10": -0.45, "rev-vdW-DF2": -0.4, "RPBE-D3": -0.16, "HSE06-D3": -0.38, "ωB97M-V": -0.26}, {"member": "Br", "note": "0.8 per nm²; Br bonded to the surface's Hf at 3.09 Å, with 1 Hf–F bond of the slab opened; counted from a metastable form of the clean slab; its class is unchecked against measurements", "r²SCAN+rVV10": -0.43, "rev-vdW-DF2": -0.34, "RPBE-D3": -0.16, "HSE06-D3": -0.42, "ωB97M-V": -0.31}], "agreement": {"margin": 0.05, "all methods": {"on_each_member's_sign": {"agree": 7, "disagree": 0}, "on_each_pair's_order": {"agree": 18, "disagree": 0, "too_close_to_tell": 3}}, "rev-vdW-DF2 against r²SCAN+rVV10": {"on_each_member's_sign": {"agree": 7, "disagree": 0}, "on_each_pair's_order": {"agree": 19, "disagree": 0, "too_close_to_tell": 2}, "mean_difference": -0.231, "mean_absolute_difference_as_percent_of_the_mean_size": 27.3, "mean_absolute_difference_in_changes_between_members_as_percent_of_their_mean_size": 36.4}, "RPBE-D3 against r²SCAN+rVV10": {"on_each_member's_sign": {"agree": 7, "disagree": 0}, "on_each_pair's_order": {"agree": 19, "disagree": 0, "too_close_to_tell": 2}, "mean_difference": -0.133, "mean_absolute_difference_as_percent_of_the_mean_size": 29.5, "mean_absolute_difference_in_changes_between_members_as_percent_of_their_mean_size": 57.8}, "HSE06-D3 against r²SCAN+rVV10": {"on_each_member's_sign": {"agree": 7, "disagree": 0}, "on_each_pair's_order": {"agree": 19, "disagree": 0, "too_close_to_tell": 2}, "mean_difference": 0.04, "mean_absolute_difference_as_percent_of_the_mean_size": 14.7, "mean_absolute_difference_in_changes_between_members_as_percent_of_their_mean_size": 31.9}, "ωB97M-V against r²SCAN+rVV10": {"on_each_member's_sign": {"agree": 7, "disagree": 0}, "on_each_pair's_order": {"agree": 18, "disagree": 0, "too_close_to_tell": 3}, "mean_difference": 0.2, "mean_absolute_difference_as_percent_of_the_mean_size": 20.1, "mean_absolute_difference_in_changes_between_members_as_percent_of_their_mean_size": 20.9}}}]}